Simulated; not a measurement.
{"material": "Pm-3m YbIn(110) on P2₁/m ZrSe₃(001)", "family": "metals on semiconductors and insulators", "design": {"substrate": "ZrSe3", "film": "YbIn", "fit": 1}, "method": "One abrupt interface between two stoichiometric slabs in vacuum, at 0 K, with the film strained to the substrate. Indices are on the axes of each space group's standard setting. Each crystal was relaxed beforehand in r²SCAN+rVV10 in VASP. The learned potential PET-MAD ranked its faces and endings, and with D3 chose the arrangement, and but for magnetic metals and some other magnets set the film's thinning and inner displacements and each slab's far face, which DFT holds as they are. r²SCAN+rVV10 in our DFT code (PAW, 480 eV, dipole correction) relaxed up to 6 Å on each side of the interface, and the same atoms of each slab alone, for up to three pairs of endings. The values are those of the pair with the highest work of separation less the cost of its two cuts, which is the potential's less what the bare slabs gain in DFT. Band edges are those of the unstrained bulk crystals in HSE06, plus any spin–orbit shift from r²SCAN in VASP, lined up by the atoms' potentials in each slab's middle, and followed to the interface along any field there.", "check_against_measurements": {"summary": "The barriers were compared with published measurements on 249 pairs, whatever face was measured and with a pair's two barriers related by its measured gap, and were 0.45 eV off for electrons and 0.53 for holes (root mean square), with the largest misses on wide gaps. Their differences between two substrates under one metal beat predicting none, though for electrons only narrowly without the gaps of over 5 eV, but those between two metals on one substrate didn't: they were 0.44 eV off against 0.38, though 70% of those measured at 0.2 eV or more had the right sign. The works were compared with those of 62 pairs, mostly from liquid drops on ceramics or glass and then raised by 28% (the median by which the solid metals' calculated surface energies exceed their liquids' measured surface tensions), and were 0.76 J/m² too high on average, most of all on nitrides, SiC and diamond, and their differences were worse than predicting none (1.04 against 0.54 J/m²). The dipole is unchecked. Where two metals' barriers were calculated to differ by 0.65 eV or more, the measured difference was typically a third of that, so a ranking of metals is the calculation's, and may not hold in real contacts. The 25 electron barriers that were calculated at 0.6 eV or less, with 1.5 eV or more for holes, were 0.5 eV too low on average. About a fifth of the library was added after this comparison: most of its magnets, ordered alloys and semimetals, every crystal of over 24 atoms, and those with Pr, Nd or a noble gas. Eleven electron barriers with those metals, seven of them Cr's, were then 0.77 eV off, or 0.43 without Cr on BN, which was 2.2 eV too low. Three more were stopped unfinished.", "properties": {"electron barrier": {"bar": "missed, with an error in a change of substrate of 0.63 eV, against a bar of 0.40 and 1.31 for predicting no change", "least_change_taken_as_resolved": "0.65 eV"}, "hole barrier": {"bar": "missed, with an error in a change of substrate of 0.80 eV, against a bar of 0.40 and 1.71 for predicting no change", "least_change_taken_as_resolved": "0.8 eV"}}, "failed": {"a barrier's change between two metals on one substrate": "an error of 0.44 eV, against a bar of 0.40 and 0.38 for predicting no change", "work of separation": "an error in a change of 1.04 J/m², against a bar of 0.45 and 0.54 for predicting no change"}}, "known_limit": "Against measurements of liquid metals on crystals with a gap, this method's works of separation did worse than predicting no change. They are those of ideal, clean faces, and can be many times the measured ones, above all on diamond, SiC and nitrides.", "warnings": ["Nothing tests how far the two crystals would react in time, or whether this interface could be grown. Other faces, endings or oxygen contents can give very different values."], "caution": "Some of these results are doubtful; see the notes after them.", "substrate": {"formula": "ZrSe3", "space_group": "P2_1/m", "lattice_lengths_A": [5.418, 3.761, 9.544], "face": "(001)", "cells_in_the_ending": 1, "outer_planes_before_relaxing": "Se₂, Zr at 1.7 Å, Se at 2.6 Å", "on_the_relaxed_bare_face": "each element's outermost atom lies at a depth of 0.0 Å for Se and 1.6 Å for Zr", "hse06_gap_eV": 0.95, "r2scan_rvv10_gap_without_spin_orbit_coupling_eV": 0.56, "spin_orbit_coupling_included": true, "bare_ionisation_energy_eV": 5.71, "bare_electron_affinity_eV": 4.76}, "film": {"formula": "YbIn", "space_group": "Pm-3m", "lattice_lengths_A": [3.741, 3.741, 3.741], "face": "(110)", "cells_in_the_ending": 1, "outer_planes_before_relaxing": "YbIn, YbIn at 2.6 Å", "on_the_relaxed_bare_face": "each element's outermost atom lies at a depth of 0.0 Å for In and 0.0 Å for Yb", "note": "The lattice lengths are the unstrained crystal's, and the bare levels the strained film's.", "bare_work_function_eV": 3.71}, "fit": "1 cell of YbIn(110) on 1 of ZrSe₃(001), with [001] along [010], in 20.4 Å² and 34 atoms; the film is strained by +2.4% and +0.5% in the plane and −0.2% along its normal", "values": {"electron_barrier_eV": -0.01, "hole_barrier_eV": 0.96, "work_of_separation_J_per_m2": 1.68, "shortest_distance_across_A": 3.02, "interface_dipole_eV": -1.04}, "standard_errors": {"electron_barrier_eV": 0.2, "hole_barrier_eV": 0.2, "interface_dipole_eV": 0.2}, "definitions": {"electron_barrier_eV": "The substrate's conduction edge less the Fermi level.", "hole_barrier_eV": "The Fermi level less the substrate's valence edge.", "work_of_separation_J_per_m2": "The energy to part the interface into two relaxed slabs, with the film still strained.", "shortest_distance_across_A": "The shortest distance between an atom of the substrate and one of the film.", "interface_dipole_eV": "How far joining raises the film's levels against the substrate's, from where a common vacuum level puts them.", "standard_errors": "Rough allowances for tied endings, a field in a slab, charge in r²SCAN's bands or a semimetal's gap on the k-mesh. They aren't statistical, and leave out the method's own error."}, "search": ["the learned potential PET-MAD, with D3's dispersion, relaxed 32 placings, and has a work of separation of 1.56 J/m² for this one", "ZrSe₃ ends, before relaxing and in one cell of its face, in Se₂, Zr at 1.7 Å, Se at 2.6 Å", "YbIn ends, before relaxing and in one cell of its face, in YbIn, YbIn at 2.6 Å", "the potential has no spin, and was given Ca in place of Yb"], "other_endings": [], "bonding": "shortest distance across 3.02 Å (Yb–Se, the film's atom first); contacts within 1.17 times their covalent radii and 0.7 Å of both atoms' shortest: Yb–Se 19.6 per nm² at 3.02 Å, In–Se 9.8 per nm² at 3.04 Å, Yb–Zr 4.9 per nm² at 3.53 Å", "structure": {"cell_A": [[3.761, 0.0, 0.0], [0.0, 5.418, 0.0], [0.0, 0.0, 51.84]], "symbols": "Se Se Zr Se Se Zr Se Se Se Se Zr Se Se Zr Se Se Se Se Zr Se Se Zr Se Se Yb In Yb In Yb In Yb In Yb In", "substrate_atoms": 24, "positions_from_the_learned_potential_A": [[0.94, 5.23, 6.63], [0.93, 2.16, 6.65], [2.82, 0.98, 8.27], [2.82, 3.69, 9.26], [0.94, 0.98, 10.26], [0.94, 3.69, 11.24], [2.82, 2.49, 12.85], [2.82, 4.84, 12.9], [0.94, 1.06, 16.08], [0.94, 3.41, 16.14], [2.82, 2.21, 17.75], [2.82, 4.92, 18.72], [0.94, 2.21, 19.73], [0.94, 4.92, 20.71], [2.82, 3.72, 22.31], [2.82, 0.66, 22.37], [0.94, 2.29, 25.55], [0.94, 4.64, 25.61], [2.82, 3.45, 27.21], [2.82, 0.74, 28.23], [0.94, 3.44, 29.19], [0.94, 0.74, 30.18], [2.82, 4.8, 31.81], [2.82, 2.09, 31.81], [0.94, 0.7, 45.21], [2.82, 3.41, 45.0], [0.94, 3.4, 42.29], [2.82, 0.7, 42.48], [0.94, 0.69, 39.64], [2.82, 3.4, 39.64], [0.94, 3.36, 37.05], [2.82, 0.66, 36.71], [0.94, 0.76, 33.8], [2.82, 3.47, 34.56]], "relaxed_positions_A": [[0.94, 5.23, 6.63], [0.93, 2.16, 6.65], [2.82, 0.98, 8.27], [2.82, 3.69, 9.26], [0.94, 0.98, 10.26], [0.94, 3.69, 11.24], [2.82, 2.49, 12.85], [2.82, 4.84, 12.9], [0.94, 1.06, 16.08], [0.94, 3.41, 16.14], [2.82, 2.21, 17.75], [2.82, 4.92, 18.72], [0.94, 2.21, 19.73], [0.94, 4.92, 20.71], [2.82, 3.72, 22.31], [2.82, 0.66, 22.37], [0.94, 2.29, 25.55], [0.94, 4.64, 25.61], [2.82, 3.45, 27.21], [2.82, 0.74, 28.2], [0.94, 3.44, 29.2], [0.94, 0.73, 30.19], [2.82, 4.79, 31.79], [2.82, 2.09, 31.79], [0.94, 0.7, 45.08], [2.82, 3.41, 44.87], [0.94, 3.41, 42.17], [2.82, 0.7, 42.35], [0.94, 0.7, 39.51], [2.82, 3.41, 39.51], [0.94, 3.4, 36.93], [2.82, 0.7, 36.66], [0.94, 0.73, 33.72], [2.82, 3.44, 34.51]], "largest_force_eV_per_A": 0.013}, "notes_on_the_results": {"warnings": ["The Fermi level has reached r²SCAN's own conduction band, whose carriers hold it back, so the barriers are less sure. The edges are read just behind the relaxed atoms.", "A negative barrier's size isn't reliable, since the edges were corrected after the charge had settled, and the k-mesh misses the band's extremum. It means that there is little or no barrier, and that the other is about the gap."]}, "run_times": ["structure search with the learned potential PET-MAD and D3 (34 atoms): 64 s on 16 vCPUs (AMD EPYC).", "r²SCAN+rVV10 potentials and edges of a bulk crystal in our DFT code (8 atoms): 10 s on 16 vCPUs (AMD EPYC).", "HSE06 band edges of a bulk crystal in our DFT code (8 atoms): 9 s on 16 vCPUs (AMD EPYC).", "r²SCAN+rVV10 relaxation of a slab in our DFT code, 2 runs (10 to 34 atoms): 112 to 521 s each on 16 vCPUs (Intel Xeon).", "r²SCAN+rVV10 single point of a slab in our DFT code, 2 runs (10 to 34 atoms): 92 to 719 s each on 16 vCPUs (Intel Xeon).", "r²SCAN+rVV10 relaxation of a slab in our DFT code (24 atoms): 61 s on 16 vCPUs (Intel Xeon).", "r²SCAN+rVV10 single point of a slab in our DFT code (24 atoms): 73 s on 16 vCPUs (Intel Xeon)."]}